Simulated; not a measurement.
{"reaction": "RuO4 + GeH4 → RuO2(GeH3O)(OH)", "what": "[3+2] addition in the gas: the H–GeH3 bond of GeH4 splits between two oxo ligands, which reduces the Ru.", "about": "One reaction of two uncharged molecules in the gas. The first is a precursor for atomic layer or chemical vapour deposition, a fragment of one or the product of its earlier exchanges, and the other a co-reactant, etchant, by-product or radical that it may meet. Such reactions run where doses overlap, and are only analogues of those on a surface. The reaction was listed by rule, so the same pair may react faster in another way, and its molecules may never have been made. Each is taken as a monomer, though some, such as BH3 and many of Al's, dimerise. Formulas show which atoms are joined, and no multiple bonds.", "method": {"program": "PySCF 2.15.1, in Gaussian basis sets with density fitting. Elements beyond Kr have scalar-relativistic core potentials, and lighter ones no relativity.", "search": "The learned potential OrbMol-v2 searched each molecule's shapes, conformers and spins. It sought the path from random guesses with the bonds half made, and by drawing the free molecules together, and followed each saddle down on both sides. Isomers of one complex are taken to interconvert freely.", "structures": "The lowest few forms of each molecule and the lowest path's saddles were relaxed in ωB97X-D3(BJ), in def2-TZVP with def2-SVP on C and H. So were that path's intermediates, and the reactants' complex and the deepest one where the potential binds them by over 34 kJ/mol, in one whole spin. That functional also gave the harmonic vibrations (by finite differences), the dipoles, the Mayer bond orders and the Hirshfeld charges, whose free atoms are spherical, spin-restricted Hartree–Fock ones.", "energies": "Single points on those structures in def2-TZVPD, with no counterpoise correction. ωB97M-V is the main method, and each molecule has the spin that is lowest in it. Open shells are unrestricted, and so is a singlet saddle, pair's complex or molecule with a partly filled d shell, where ωB97X-D3(BJ) finds that lower. Those states were tested for stability only in that functional, from which the others start. The d⁰ molecules of Cr, Ru and Os were tested too, unless a doubt says otherwise, but are taken as open shells only where all four functionals prefer that by 8 kJ/mol or more, since exact exchange favours it. Other singlet molecules are restricted and untested. r²SCAN has no exact exchange, and usually puts barriers too low. Spin–orbit coupling is left out, but for the levels of free O, OH and halogen atoms, which are from separate first-order PBE0 runs in our DFT code.", "CCSD(T)": "On restricted Hartree–Fock orbitals with a frozen core, in def2-TZVPP, plus MP2's change on going to def2-QZVPP. It isn't extrapolated to a complete basis. Transition metals' outer s and p shells, and the d shells of Ga to Br and In to I, are correlated in these valence bases with no counterpoise correction, which overbinds their saddles and complexes (by up to 26 kJ/mol, or 39%, in a few tests in MP2).", "thermal_terms": "Ideal gases at 1 bar, of rigid rotors with unscaled harmonic vibrations, each in one conformer. The entropy of modes under about 100 cm⁻¹ is damped by Grimme's formula. All the methods share these terms.", "rates": "Transition-state theory from the free reactants over each saddle, with Eckart's tunnelling. That is in series with their meeting, as hard spheres 5 Å across, and with the products' parting, by detailed balance with such a meeting (or for a single product, with its falling apart at kT/h). They're forward rates, in the limit of high pressure, with any complex in a steady state. An error of 10 kJ/mol changes one eightfold at 300 °C. The shared entropies' error can be tenfold too, and isn't in the spread."}, "known_errors": ["Against measurements on small molecules, ωB97M-V missed three of our five marks. Its reaction enthalpies are off by 7 kJ/mol on average (8%) in 27 cases with no transition metal, which passed, and by 20 (24%) in 14 with one, which missed. Its 16 rates of abstraction are off threefold on average, which passed. Its 12 other rates are off twentyfold, and their changes between like cases by 106%, which missed. The worst are its only two of transition metals: Ti(NMe2)4 with NH3 is ten million times too slow, for no known reason, and Fe(CO)4 with H2, which changes spin, 20,000 times too fast. Its 20 activation energies are off by 7 kJ/mol (42%), which missed. In that order CCSD(T), which lacks that Ti case, is off by 6%, 16%, elevenfold, eightfold and 21%. Four more cases have no calculated rate. Nearly all the rates are of silanes and germanes, and none is of Mo, W, Ru, Rh or Ir, nor of an exchange between centres, a silylation, an addition to an oxo or a transfer of O.", "In 47 random cases with a rate, most of them small, a separate search from other random starts gave one over ten times higher in 1 (2%), by 300,000 times, and over ten times lower in 2.", "DFT refines only the potential's lowest saddle for a stage, unless that fails. "], "molecules": {"RuO4": {"spin": "singlet", "charges_e": ["Ru +1.07"], "dipole_D": 0.0, "symmetry_number": 12}, "GeH4": {"spin": "singlet", "reacting_bonds": ["H–Ge 1.53 Å, order 0.96"], "dipole_D": 0.0, "symmetry_number": 12}, "RuO2(GeH3O)(OH)": {"spin": "singlet", "reacting_bonds": ["H–O 0.97 Å, order 0.93", "Ge–O 1.80 Å, order 0.87"], "charges_e": ["Ru +0.88", "Ge +0.38"], "dipole_D": 2.88, "symmetry_number": 1}}, "the_parted_bond_in_the_product": "H–Ge 3.92 Å, order 0.00", "reaction_enthalpy_at_298_K_kJ_mol": {"ωB97M-V": -303.6, "PW6B95-D3(BJ)": -264.1, "PBE0-D3(BJ)": -251.5, "r²SCAN-D4": -179.5, "CCSD(T)": -222.6, "range": "124.1 kJ/mol, 51% of their mean size", "signs": "agree"}, "of_which_zero_point_kJ_mol": 14.7, "reaction_entropy_at_298_K_J_mol_K": -106.5, "ωB97M-V_reaction_free_energy_at_1_bar_kJ_mol": {"100 °C": -263.2, "200 °C": -251.7, "300 °C": -240.4, "400 °C": -229.1}, "paths": [{"whole_spin": "singlet", "tries": 192, "path": "The lowest found. A lower one may exist.", "stages": [{"saddle_between": "the reactants' complex and the product, by descents in DFT", "imaginary_mode_cm-1": "605i", "enthalpy_over_the_free_reactants_at_298_K_kJ_mol": {"ωB97M-V": 27.9, "PW6B95-D3(BJ)": 19.0, "PBE0-D3(BJ)": 14.2, "r²SCAN-D4": 15.8, "CCSD(T)": 25.2, "range": "13.7 kJ/mol, 67% of their mean size", "signs": "agree"}, "of_which_zero_point_kJ_mol": 0.5, "entropy_at_298_K_J_mol_K": -123.7, "parting": ["H–Ge 1.63 Å, order 0.69"], "forming": ["H–O 1.54 Å, order 0.17", "Ge–O 2.53 Å, order 0.18"], "charge_on_the_first_reactants_atoms_e": -0.07, "structure_Å": "Ru 0.00 0.00 0.00; O 0.94 -0.14 1.36; O -1.35 0.95 0.15; O 0.93 0.47 -1.33; O -0.41 -1.53 -0.60; Ge 0.46 -2.23 -2.86; H 0.82 -0.77 -2.24; H 1.04 -3.39 -2.06; H -1.02 -2.41 -3.17; H 1.24 -2.09 -4.19"}]}], "rates": {"°C": [100, 200, 300, 400], "log10_rate_constant_cm3_per_molecule_and_s": {"ωB97M-V": [-16.7, -15.8, -15.1, -14.6], "PW6B95-D3(BJ)": [-15.5, -14.8, -14.3, -13.9], "PBE0-D3(BJ)": [-14.8, -14.3, -13.9, -13.5], "r²SCAN-D4": [-15.0, -14.4, -14.0, -13.7], "CCSD(T)": [-16.3, -15.5, -14.9, -14.4], "range": [1.9, 1.5, 1.2, 1.1]}, "ωB97M-V_log10_chance_per_collision": [-7.2, -6.3, -5.7, -5.2], "ωB97M-V_limited_at_300_°C_by": "a saddle", "ωB97M-V_tunnelling_factor_at_the_highest_saddle": [1.3, 1.2, 1.1, 1.1]}, "doubts": ["A single product has to lose its energy in collisions, so at a reactor's low pressure the rate can be far lower, or the product may fall apart in another way."], "run_times": ["search over shapes, conformers and spins, with the learned potential OrbMol-v2, 3 runs (5 to 10 atoms): 10 to 49 s each on 4 vCPUs (AMD EPYC, Intel Xeon).", "ωB97X-D3(BJ) relaxations and vibrations, and single points in four functionals, in PySCF, 3 runs (5 to 10 atoms): 175 to 1,691 s each on 8 vCPUs (AMD EPYC).", "ωB97X-D3(BJ) relaxations and vibrations, and single points in four functionals, in PySCF (5 atoms): 24 s on 4 vCPUs (AMD EPYC).", "search for a reaction's path, with the learned potential OrbMol-v2, 2 runs (10 atoms): 142 to 319 s each on 16 vCPUs (AMD EPYC).", "ωB97X-D3(BJ) saddle search and vibrations, and single points in four functionals, in PySCF (10 atoms): 1,430 s on 8 vCPUs (AMD EPYC).", "CCSD(T) in a triple-zeta basis, and MP2 in that and a quadruple-zeta one, in PySCF, 2 runs (10 atoms): 2,167 to 2,647 s each on 16 vCPUs (AMD EPYC, Intel Xeon).", "CCSD(T) in a triple-zeta basis, and MP2 in that and a quadruple-zeta one, in PySCF (5 atoms): 329 s on 8 vCPUs (AMD EPYC).", "CCSD(T) in a triple-zeta basis, and MP2 in that and a quadruple-zeta one, in PySCF (5 atoms): 44 s on 4 vCPUs (AMD EPYC)."]}